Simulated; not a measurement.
{"formula": "CaSn(PO4)2", "space_group": "C2/c", "property": "Bader charges", "method": {"name": "r²SCAN, with Bader's analysis of the density", "program": "our DFT code", "known_error": "In our tests on over 100 crystals, our DFT code's and VASP's mean charges of an element differed by 0.01 e in the median, and by about 0.3 e at most, in perchlorates, where our DFT code's match a calculation with all the electrons."}, "notes": ["Sites are numbered by element in the order of the structure's list, and are given only where an element's atoms differ by 0.05 e or more.", "A Bader charge is not an oxidation state: in a salt it's usually smaller, and in an alloy it also counts how the atoms share the space.", "Our own script averages the atoms' charges, and gives any maximum of the density on a bond between two like atoms of a non-metal or metalloid to those atoms.", "The values leave out spin–orbit coupling.", "The remaining notes are on the crystal's structure and ground state.", "The gap in r²SCAN is typically 20 to 30% too narrow, by our tests."], "values": {"mean_charges_e": {"Ca": 1.7, "Sn": 2.72, "P": 3.88, "O": -1.52}, "charges_of_unlike_sites_e": {"O1": -1.57, "O2": -1.51, "O3": -1.52, "O4": -1.5}, "mean_basin_volumes_Å3": {"Ca": 12.5, "Sn": 9.5, "P": 2.8, "O": 15.3}}, "structure": {"cell": {"a": 16.221, "b": 5.248, "c": 7.98, "beta": 117.56}, "sites": [["Ca", "4e", 0, 0.6743, 0.25], ["Sn", "4c", 0.25, 0.25, 0], ["P", "8f", 0.1362, 0.2365, 0.2499], ["O", "8f", 0.0437, 0.275, 0.0801], ["O", "8f", 0.1358, 0.0199, 0.8494], ["O", "8f", 0.1515, 0.4622, 0.3896], ["O", "8f", 0.2223, 0.2283, 0.2181]], "relaxed_in": "r²SCAN", "starting_structure": "a guess, made by putting other elements into another crystal's structure, and relaxing or resizing it with learned potentials"}, "ground_state": {"method": "r²SCAN", "program": "our DFT code", "energy_above_hull_meV_per_atom": 1, "magnetic_order": "none"}, "run_times": {"this_property": ["Our DFT code, r²SCAN single point with Bader charges (24 atoms, 135 k-points): 19 s on 16 vCPUs (AMD EPYC)."]}}